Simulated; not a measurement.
{"series": "The size of a vacancy of In in crystals with a gap, at the charge -3", "what_changes": "the host", "about": "These values are gathered from the members' own records, and the series may have further members that aren't given here. A pair of members is compared in the methods that have both. The methods disagree on it if two put it in opposite orders, each by more than any stated margin, and it's otherwise too close to tell if one is within that margin. Signs are counted likewise. A percentage is null where the mean size is within the margin. Agreement between methods doesn't show that they're right.", "quantities": [{"quantity": "the relaxation volume with the Fermi level tied to the valence band's edge, in Å³", "methods_and_checks": ["Plane-wave PAW DFT, from supercells' stresses, with each method on its own lattice. Against measurements, and as a share of their mean size, HSE06 missed the volumes of 12 dopants in Si, Ge, GaAs and diamond by 20% on average, the pressure shifts of 16 levels in Si, Ge, GaAs and InP by 19%, and the traceless dipoles of 6 defects in Si and diamond by 26%, with every clear sign right. Most of those levels' shifts are largely the band's own. No other host was checked, and so no oxide or nitride."], "members": [{"member": "bixbyite In2O3", "note": "This volume probably depends on the supercell.", "HSE06": 9.9, "DD-r²SCAN": 9.2, "r²SCAN": 8.4}, {"member": "crystalline InGaZnO4 with Ga and Zn ordered", "note": "This volume probably depends on the supercell.", "HSE06": 1.6, "DD-r²SCAN": 1.5, "r²SCAN": -0.2, "HSEsol": 1.4}, {"member": "zinc-blende InP", "HSE06": -19.1, "DD-r²SCAN": -19.1, "r²SCAN": -20.3}], "agreement": {"margin": 0.7, "all methods": {"on_each_member's_sign": {"agree": 2, "disagree": 0, "too_close_to_tell": 1}, "on_each_pair's_order": {"agree": 3, "disagree": 0}}, "DD-r²SCAN against HSE06": {"on_each_member's_sign": {"agree": 3, "disagree": 0}, "on_each_pair's_order": {"agree": 3, "disagree": 0}, "mean_difference": -0.267, "mean_absolute_difference_as_percent_of_the_mean_size": 2.6, "mean_absolute_difference_in_changes_between_members_as_percent_of_their_mean_size": 2.4}, "r²SCAN against HSE06": {"on_each_member's_sign": {"agree": 2, "disagree": 0, "too_close_to_tell": 1}, "on_each_pair's_order": {"agree": 3, "disagree": 0}, "mean_difference": -1.5, "mean_absolute_difference_as_percent_of_the_mean_size": 14.7, "mean_absolute_difference_in_changes_between_members_as_percent_of_their_mean_size": 2.1}}}]}